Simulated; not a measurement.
{"series": "Ordered monolayers: R = undecyl; bare Co(0001); 3.81 molecules per nm²", "what_changes": "the head", "about": "These values are gathered from the members' own records, and the series may have further members that aren't given here. A pair of members is compared in the methods that have both. The methods disagree on it if two put it in opposite orders, each by more than any stated margin, and it's otherwise too close to tell if one is within that margin. Signs are counted likewise. A percentage is null where the mean size is within the margin. Agreement between methods doesn't show that they're right.", "quantities": [{"quantity": "the energy of the equation, per molecule, in eV", "methods_and_checks": ["Plane-wave PAW DFT in VASP 6.6.1, at 0 K with no vibrations. rev-vdW-DF2 relaxed the structures, and r²SCAN+rVV10, optB88-vdW and BEEF-vdW are single points on those. These calculations missed our marks against measured monolayers, as their changes of work function are off by 69 to 87%, mostly too negative, and their energies are unchecked. A second, harder search of 55 random layers found a packing over 0.1 eV lower for 3 of them, by up to 0.3 eV (16%). It moved their changes of work function, which depend strongly on the packing, by about 0.14 eV (12%) on average, and by up to 1.6 eV."], "members": [{"member": "R–COOH → RCOO* + ½ H₂", "rev-vdW-DF2": -1.87, "r²SCAN+rVV10": -1.94, "optB88-vdW": -2.32, "BEEF-vdW": -1.43}, {"member": "R–PO(OH)₂ → RPO₃H* + ½ H₂", "rev-vdW-DF2": -2.47, "r²SCAN+rVV10": -2.72, "optB88-vdW": -2.96, "BEEF-vdW": -1.56}, {"member": "R–SH → RS* + ½ H₂", "rev-vdW-DF2": -2.56, "r²SCAN+rVV10": -2.56, "optB88-vdW": -2.84, "BEEF-vdW": -1.89}], "agreement": {"margin": 0.1, "all methods": {"on_each_member's_sign": {"agree": 3, "disagree": 0}, "on_each_pair's_order": {"agree": 2, "disagree": 1}}, "r²SCAN+rVV10 against rev-vdW-DF2": {"on_each_member's_sign": {"agree": 3, "disagree": 0}, "on_each_pair's_order": {"agree": 2, "disagree": 0, "too_close_to_tell": 1}, "mean_difference": -0.107, "mean_absolute_difference_as_percent_of_the_mean_size": 4.6, "mean_absolute_difference_in_changes_between_members_as_percent_of_their_mean_size": 36.2}, "optB88-vdW against rev-vdW-DF2": {"on_each_member's_sign": {"agree": 3, "disagree": 0}, "on_each_pair's_order": {"agree": 2, "disagree": 0, "too_close_to_tell": 1}, "mean_difference": -0.407, "mean_absolute_difference_as_percent_of_the_mean_size": 17.7, "mean_absolute_difference_in_changes_between_members_as_percent_of_their_mean_size": 30.4}, "BEEF-vdW against rev-vdW-DF2": {"on_each_member's_sign": {"agree": 3, "disagree": 0}, "on_each_pair's_order": {"agree": 2, "disagree": 0, "too_close_to_tell": 1}, "mean_difference": 0.673, "mean_absolute_difference_as_percent_of_the_mean_size": 29.3, "mean_absolute_difference_in_changes_between_members_as_percent_of_their_mean_size": 68.1}}}, {"quantity": "the change of work function, in eV", "methods_and_checks": ["Plane-wave PAW DFT in VASP 6.6.1, at 0 K with no vibrations. rev-vdW-DF2 relaxed the structures, and r²SCAN+rVV10, optB88-vdW and BEEF-vdW are single points on those. These calculations missed our marks against measured monolayers, as their changes of work function are off by 69 to 87%, mostly too negative, and their energies are unchecked. A second, harder search of 55 random layers found a packing over 0.1 eV lower for 3 of them, by up to 0.3 eV (16%). It moved their changes of work function, which depend strongly on the packing, by about 0.14 eV (12%) on average, and by up to 1.6 eV."], "members": [{"member": "R–COOH → RCOO* + ½ H₂", "rev-vdW-DF2": -1.31, "r²SCAN+rVV10": -1.38, "optB88-vdW": -1.25, "BEEF-vdW": -1.15}, {"member": "R–PO(OH)₂ → RPO₃H* + ½ H₂", "rev-vdW-DF2": -1.5, "r²SCAN+rVV10": -1.59, "optB88-vdW": -1.46, "BEEF-vdW": -1.35}, {"member": "R–SH → RS* + ½ H₂", "rev-vdW-DF2": -1.75, "r²SCAN+rVV10": -1.85, "optB88-vdW": -1.71, "BEEF-vdW": -1.57}], "agreement": {"margin": 0.3, "all methods": {"on_each_member's_sign": {"agree": 3, "disagree": 0}, "on_each_pair's_order": {"agree": 1, "disagree": 0, "too_close_to_tell": 2}}, "r²SCAN+rVV10 against rev-vdW-DF2": {"on_each_member's_sign": {"agree": 3, "disagree": 0}, "on_each_pair's_order": {"agree": 1, "disagree": 0, "too_close_to_tell": 2}, "mean_difference": -0.0867, "mean_absolute_difference_as_percent_of_the_mean_size": 5.7, "mean_absolute_difference_in_changes_between_members_as_percent_of_their_mean_size": null}, "optB88-vdW against rev-vdW-DF2": {"on_each_member's_sign": {"agree": 3, "disagree": 0}, "on_each_pair's_order": {"agree": 1, "disagree": 0, "too_close_to_tell": 2}, "mean_difference": 0.0467, "mean_absolute_difference_as_percent_of_the_mean_size": 3.1, "mean_absolute_difference_in_changes_between_members_as_percent_of_their_mean_size": null}, "BEEF-vdW against rev-vdW-DF2": {"on_each_member's_sign": {"agree": 3, "disagree": 0}, "on_each_pair's_order": {"agree": 1, "disagree": 0, "too_close_to_tell": 2}, "mean_difference": 0.163, "mean_absolute_difference_as_percent_of_the_mean_size": 10.7, "mean_absolute_difference_in_changes_between_members_as_percent_of_their_mean_size": null}}}]}